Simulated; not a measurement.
{"title": "Ordered monolayers of R–SH (R = 1H,1H,2H,2H-perfluorodecyl) on bare Pd(111)", "method": "Plane-wave PAW DFT in VASP 6.6.1, at 0 K with no vibrations. rev-vdW-DF2 relaxed the structures, and r²SCAN+rVV10, optB88-vdW and BEEF-vdW are single points on those. The three vdW-DFs use VASP's recommended PAW datasets at 500 eV, and r²SCAN+rVV10 harder ones at 600 eV. The single points have real-space projectors, a dipole correction and on a metal a finer mesh of k-points than the relaxations. Smearing is Gaussian, of 0.15 eV on a metal and otherwise 0.03, and energies are extrapolated to none. At each density, rigid molecules with extended chains were packed from random starts, the learned potential PET-MAD-S with D3 relaxed and varied the best of those, and DFT relaxed the lowest few. The free molecule is the lowest of up to four conformers, with its chain extended.", "known_errors": "This kind of calculation missed our marks against measured monolayers, each of which was compared at its measured density, or else at the one with the lowest energy per molecule. For 33 layers the change of work function was off by 0.5 to 0.6 eV (69 to 87%, by the functional), mostly too negative, which is about as poor as guessing one value. Only 8 of those were measured from a clean face, and there rev-vdW-DF2 was off by 0.4 eV (56%). The tilts of 22 were off by 23° (109%), mostly too large. The thicknesses of 13 were off by 18%, and the densities of 18 by 19%, both mostly too small. The energies are unchecked. A second, harder search of 55 random layers found a packing over 0.1 eV lower for 3 of them, by up to 0.3 eV (16%). It moved their changes of work function, which depend strongly on the packing, by about 0.14 eV (12%) on average, and by up to 1.6 eV. Finer k-points moved 16 layers' energies by at most 0.02 eV (0.3% on average). The layer is a perfect crystal with at most three molecules in its cell, on a flat face. So small a cell can space the heads unevenly, which overstates a layer's crowding. A real layer has disordered chains, domains and pinholes, and may rebuild the face, as thiolates do on Cu, Ag and Au by binding adatoms. The search started from the stated form of the head, with acidic protons free to move, so another form may be lower. No barrier to forming the layer, or to its falling apart, was calculated. The energies leave out the entropy that a gas loses on binding, and any solvent, so they don't by themselves say which density forms. ", "face": {"name": "bare Pd(111)", "made": "The slab was cut from the bulk crystal, with 4 atomic layers. The lowest 2 are held at the bulk's places. It keeps the lattice constants of r²SCAN+rVV10, and was relaxed again in each layer's own cell.", "caveat": "r²SCAN+rVV10 makes this slab magnetic, which is probably an artefact of the functional, and an adsorbate that quenches its moments pays for that. The values here are with no spin."}, "molecule": {"formula": "C₁₀H₅F₁₇S", "smiles": "SCCC(F)(F)C(F)(F)C(F)(F)C(F)(F)C(F)(F)C(F)(F)C(F)(F)C(F)(F)F", "R": "1H,1H,2H,2H-perfluorodecyl"}, "equation": "R–SH → RS* + ½ H₂", "notation": "* marks what is on the face, and a negative energy is downhill from the clean face and the gas. A tilt is from the face's normal, and the thickness runs from the clean face's highest atom to each molecule's highest, both other than H, and is averaged over the cell's molecules. The change of work function is that of the vacuum level over the face, against that under the slab.", "layers": [{"molecules_per_nm²": 3.81, "area_per_molecule_Å²": 26.2, "molecules_in_the_cell": 1, "k_points": "9×9", "energy_of_the_equation_per_molecule_eV": {"rev-vdW-DF2": -2.18, "r²SCAN+rVV10": -2.53, "optB88-vdW": -2.57, "BEEF-vdW": -1.9}, "energy_per_area_in_rev-vdW-DF2_eV_per_nm²": -8.3, "change_of_work_function_eV": {"rev-vdW-DF2": 0.1, "r²SCAN+rVV10": 0.2, "optB88-vdW": 0.15, "BEEF-vdW": 0.33}, "work_function_of_the_clean_slab_eV": {"rev-vdW-DF2": 5.59, "r²SCAN+rVV10": 5.35, "optB88-vdW": 5.59, "BEEF-vdW": 5.48}, "tilt_of_each_tail_degrees": [9], "thickness_Å": 15.5, "gauche_bonds_within_the_cell's_tails": 0, "each_molecule's_bonds_to_the_face_Å": ["S–Pd 2.30, S–Pd 2.30, S–Pd 2.69"], "packings_relaxed_with_the_potential": 55, "DFT's_other_packings_above_it_eV_per_molecule": [0.04, 0.06]}, {"molecules_per_nm²": 3.05, "area_per_molecule_Å²": 32.8, "molecules_in_the_cell": 1, "k_points": "6×9", "energy_of_the_equation_per_molecule_eV": {"rev-vdW-DF2": -2.2, "r²SCAN+rVV10": -2.67, "optB88-vdW": -2.62, "BEEF-vdW": -1.74}, "energy_per_area_in_rev-vdW-DF2_eV_per_nm²": -6.7, "change_of_work_function_eV": {"rev-vdW-DF2": 0.05, "r²SCAN+rVV10": 0.12, "optB88-vdW": 0.06, "BEEF-vdW": 0.22}, "work_function_of_the_clean_slab_eV": {"rev-vdW-DF2": 5.57, "r²SCAN+rVV10": 5.34, "optB88-vdW": 5.59, "BEEF-vdW": 5.48}, "tilt_of_each_tail_degrees": [46], "thickness_Å": 12.1, "gauche_bonds_within_the_cell's_tails": 0, "each_molecule's_bonds_to_the_face_Å": ["S–Pd 2.28, S–Pd 2.29, S–Pd 2.46"], "packings_relaxed_with_the_potential": 80, "DFT's_other_packings_above_it_eV_per_molecule": [0.07, 0.11]}, {"molecules_per_nm²": 2.54, "area_per_molecule_Å²": 39.3, "molecules_in_the_cell": 1, "k_points": "6×8", "energy_of_the_equation_per_molecule_eV": {"rev-vdW-DF2": -2.35, "r²SCAN+rVV10": -2.71, "optB88-vdW": -2.73, "BEEF-vdW": -1.94}, "energy_per_area_in_rev-vdW-DF2_eV_per_nm²": -6.0, "change_of_work_function_eV": {"rev-vdW-DF2": -0.31, "r²SCAN+rVV10": -0.24, "optB88-vdW": -0.28, "BEEF-vdW": -0.15}, "work_function_of_the_clean_slab_eV": {"rev-vdW-DF2": 5.57, "r²SCAN+rVV10": 5.34, "optB88-vdW": 5.58, "BEEF-vdW": 5.47}, "tilt_of_each_tail_degrees": [52], "thickness_Å": 11.0, "gauche_bonds_within_the_cell's_tails": 0, "each_molecule's_bonds_to_the_face_Å": ["S–Pd 2.28, S–Pd 2.30, S–Pd 2.72"], "packings_relaxed_with_the_potential": 74, "DFT's_other_packings_above_it_eV_per_molecule": [0.0, 0.19]}], "between_the_densities": {"molecules_per_nm²_with_the_lowest_energy_per_molecule": {"rev-vdW-DF2": 2.54, "r²SCAN+rVV10": 2.54, "optB88-vdW": 2.54, "BEEF-vdW": 2.54}, "one_density_is_within_0.05_eV_of_the_lowest_in_every_method": true, "energy_of_each_added_molecule_eV": {"from 2.54 to 3.05 per nm²": {"rev-vdW-DF2": -1.5, "r²SCAN+rVV10": -2.5, "optB88-vdW": -2.0, "BEEF-vdW": -0.7}, "from 3.05 to 3.81 per nm²": {"rev-vdW-DF2": -2.1, "r²SCAN+rVV10": -2.0, "optB88-vdW": -2.4, "BEEF-vdW": -2.6}}, "note": "An added molecule's energy is a small difference between two layers, which magnifies their errors several times."}, "structure_of_one_layer": {"molecules_per_nm²": 3.05, "cell_Å": [[-6.877, 2.382, 0.0], [-0.0, -4.765, 0.0], [0.0, 0.0, 42.0]], "atoms_Å": ["Pd -1.38 -0.79 1.00 held", "Pd 0.00 -1.59 3.25 held", "Pd -5.51 -0.02 5.53", "Pd -4.13 -0.77 7.78", "Pd -2.75 -3.18 1.00 held", "Pd -1.38 -3.97 3.25 held", "Pd -6.87 2.37 5.50", "Pd -5.49 1.62 7.77", "Pd -5.50 1.59 1.00 held", "Pd -4.13 0.79 3.25 held", "Pd -2.75 -0.01 5.49", "Pd -1.38 -0.83 7.76", "Pd 0.00 -3.18 1.00 held", "Pd -5.50 -1.59 3.25 held", "Pd -4.11 -2.40 5.53", "Pd -2.80 -3.16 7.81", "Pd -4.13 -0.79 1.00 held", "Pd -2.75 -1.59 3.25 held", "Pd -1.37 -2.39 5.50", "Pd -6.81 -0.75 7.84", "S -1.37 -3.81 9.47", "C -1.64 -2.68 10.92", "C -3.12 -2.45 11.15", "C -3.35 -1.81 12.50", "F -2.78 -0.54 12.53", "F -2.75 -2.54 13.50", "C -4.86 -1.66 12.88", "F -5.49 -2.83 12.58", "F -5.41 -0.68 12.09", "C -5.12 -1.34 14.40", "F -4.80 -2.45 15.12", "F -4.29 -0.32 14.76", "C -6.59 -0.94 14.75", "F -7.44 -1.87 14.22", "F -6.86 0.27 14.17", "C -6.87 -0.82 16.30", "F -6.65 -2.03 16.89", "F -5.98 0.08 16.81", "C -8.33 -0.37 16.67", "F -8.58 0.83 16.08", "F -9.21 -1.29 16.19", "C -8.58 -0.21 18.21", "F -7.73 0.74 18.71", "F -8.34 -1.39 18.85", "C -10.04 0.22 18.59", "F -10.93 -0.74 18.28", "F -10.08 0.43 19.93", "F -10.40 1.36 17.96", "H -1.09 -1.74 10.72", "H -1.17 -3.21 11.76", "H -3.67 -3.40 11.12", "H -3.55 -1.79 10.36"]}, "run_times": ["rev-vdW-DF2 relaxation of a molecule in VASP, with the learned potential PET-MAD-S choosing the steps, 2 runs (33 atoms): 560 to 885 s each on 32 vCPUs (AMD EPYC).", "single points of a molecule in VASP, in rev-vdW-DF2, optB88-vdW, BEEF-vdW (33 atoms): 979 s on 32 vCPUs (AMD EPYC).", "single points of a molecule in VASP, in r²SCAN+rVV10 (33 atoms): 434 s on 32 vCPUs (AMD EPYC).", "rev-vdW-DF2 relaxation of a molecule in VASP, with the learned potential PET-MAD-S choosing the steps (2 atoms): 160 s on 8 vCPUs (AMD EPYC).", "single points of a molecule in VASP, in rev-vdW-DF2, optB88-vdW, BEEF-vdW (2 atoms): 206 s on 8 vCPUs (AMD EPYC).", "single points of a molecule in VASP, in r²SCAN+rVV10 (2 atoms): 183 s on 8 vCPUs (AMD EPYC).", "search over packings with the learned potential PET-MAD-S and D3, 3 runs (48 to 56 atoms): 161 to 306 s each on 16 vCPUs (AMD EPYC, Intel Xeon).", "rev-vdW-DF2 relaxation in VASP, with the learned potential PET-MAD-S choosing the steps, 11 runs (16 to 48 atoms): 500 to 2,993 s each on 16 vCPUs (AMD EPYC, Intel Xeon).", "single points in VASP, in rev-vdW-DF2, optB88-vdW, BEEF-vdW, 7 runs (16 to 48 atoms): 1,532 to 4,166 s each on 16 vCPUs (AMD EPYC, Intel Xeon).", "single points in VASP, in r²SCAN+rVV10, 6 runs (16 to 56 atoms): 4,189 to 8,534 s each on 32 vCPUs (AMD EPYC, Intel Xeon).", "single points in VASP, in rev-vdW-DF2, with spin (48 atoms): 2,139 s on 16 vCPUs (AMD EPYC).", "rev-vdW-DF2 relaxation in VASP, with the learned potential PET-MAD-S choosing the steps, 6 runs (52 to 56 atoms): 1,743 to 3,431 s each on 32 vCPUs (AMD EPYC, Intel Xeon).", "single points in VASP, in rev-vdW-DF2, optB88-vdW, BEEF-vdW, 3 runs (52 to 56 atoms): 2,235 to 3,488 s each on 32 vCPUs (AMD EPYC).", "single points in VASP, in rev-vdW-DF2, with spin, 2 runs (52 to 56 atoms): 1,147 to 1,289 s each on 32 vCPUs (AMD EPYC)."]}